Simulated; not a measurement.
{"formula": "Ba2AgAl", "space_group": "P2_1/m", "property": "orbital make-up of the electronic states", "method": {"name": "r²SCAN, with Löwdin's projections of the states", "program": "our DFT code", "known_error": "In our tests on 61 crystals, our DFT code and VASP agreed within 0.05 eV on a centre and 1 point on a share nine times in ten, but another choice of orbitals often changes a share by 10 to 60% of itself, and typically moves a centre by 0.1 eV, or by 0.3 for an early metal's d and 0.7 for a metal's p."}, "notes": ["Our DFT code projects the states on free atoms' orbitals, made orthogonal by Löwdin's method, and our own script averages over energy, so counts and shares are approximate.", "A shell's centre is the mean energy of the middle 80% of its filled states, over all its element's atoms, and its marks are the means around their 10% and 90% points. Its count includes its share of the bonds, so a formally empty shell has one too.", "Energies are from the Fermi level, and states are counted down to −12 eV, or −17 for Ba 5p and Al 3p. A shell may have gaps between its marks, so its centre is a mean and needn't be a level. Weight in a distant band can pull a mark far out, and the centre too.", "Densities of states are of both spins, and are converged to about 5%, except beside narrow peaks and in dips. Those at the Fermi level are averaged over about 0.1 eV, so beside a steep edge they take in its tail.", "The rest of the states lies in shells that aren't named, such as most elements' outer s, or in no orbital, as between the atoms. Most metals' empty p shells aren't projected on, so their neighbours' counts and shares take in part of that weight.", "The empty d shell of Ba is projected on for the shares, and not for the counts.", "The d shell of Ba is wide enough to take in part of the neighbours' states, so its weight at the Fermi level can be too high.", "These states are calculated without spin–orbit coupling, which would split Ba 5p."], "structure": {"cell": {"a": 6.303, "b": 4.897, "c": 9.761, "beta": 100.52}, "sites": [["Ba", "2e", 0.2175, 0.25, 0.4162], ["Ba", "2e", 0.7273, 0.25, 0.9373], ["Ag", "2e", 0.6785, 0.25, 0.2758], ["Al", "2e", 0.1923, 0.25, 0.7666]], "relaxed_in": "r²SCAN", "starting_structure": "a guess, made by putting other elements into a known structure and scaling its cell"}, "values": {"filled_shells": {"Ba 5p": {"electrons_per_atom": 6.0, "centre_eV": -14.36, "lower_mark_eV": -14.6, "upper_mark_eV": -14.1}, "Ag 4d": {"electrons_per_atom": 9.9, "centre_eV": -5.05, "lower_mark_eV": -5.5, "upper_mark_eV": -4.7}, "Al 3p": {"electrons_per_atom": 3.3, "centre_eV": -1.1, "lower_mark_eV": -4.3, "upper_mark_eV": -0.2}}, "states_at_the_fermi_level_per_eV_per_atom": 0.48, "mean_states_per_eV_per_atom_in_ranges_from_the_fermi_level": {"−1.5 to 0 eV": 0.66, "−0.3 to 0 eV": 0.72, "0 to 0.3 eV": 0.68, "0 to 1.5 eV": 0.96}, "shares_at_the_fermi_level_percent": {"Ba 5d": 58, "Al 3p": 27, "Ag 4d": 1, "the rest": 13}, "states_at_the_fermi_level_per_eV_per_atom_of_its_element": {"Ba 5d": 0.56, "Ag 4d": 0.028, "Al 3p": 0.52}}, "ground_state": {"method": "r²SCAN", "program": "our DFT code", "energy_above_hull_meV_per_atom": 44, "magnetic_order": "none"}, "notes_on_the_results": {"notes": ["Within 1.5 eV of the Fermi level the density of states, per eV and atom and averaged over about 0.1 eV, is highest (1.40) at the upper end of that range. Within 1.5 eV of the Fermi level it is lowest (0.11) at the lower end of that range."]}, "run_times": {"this_property": ["Our DFT code, r²SCAN single point with density of states, 2 runs (8 atoms, 168 k-points, 1,078-point k-mesh for the density of states): 33 to 39 s each on 16 vCPUs.", "Of these, the runs added for the analysis of the shells (methods run: r²SCAN) used 10 vCPU-minutes.", "Of these, the runs added for the analysis of the Fermi level (methods run: r²SCAN) used 8.8 vCPU-minutes.", "A calculation may also rest on runs that weren't added for it."]}}